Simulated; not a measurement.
{"material": "R-3m Sb(0001) on Pna2₁ CdP₂(100)", "family": "metals on semiconductors and insulators", "design": {"substrate": "CdP2", "film": "Sb", "fit": 1}, "method": "One abrupt interface between two stoichiometric slabs in vacuum, at 0 K, with the film strained to the substrate. Indices are on the axes of each space group's standard setting. Each crystal was relaxed beforehand in r²SCAN+rVV10 in VASP. The learned potential PET-MAD ranked its faces and endings, and with D3 chose the arrangement, and but for magnetic metals and some other magnets set the film's thinning and inner displacements and each slab's far face, which DFT holds as they are. r²SCAN+rVV10 in our DFT code (PAW, 480 eV, dipole correction) relaxed up to 6 Å on each side of the interface, and the same atoms of each slab alone, for up to three pairs of endings. The values are those of the pair with the highest work of separation less the cost of its two cuts, which is the potential's less what the bare slabs gain in DFT. Band edges are those of the unstrained bulk crystals in HSE06, plus any spin–orbit shift from r²SCAN in VASP, lined up by the atoms' potentials in each slab's middle, and followed to the interface along any field there.", "check_against_measurements": {"summary": "The barriers were compared with published measurements on 249 pairs, whatever face was measured and with a pair's two barriers related by its measured gap, and were 0.45 eV off for electrons and 0.53 for holes (root mean square), with the largest misses on wide gaps. Their differences between two substrates under one metal beat predicting none, though for electrons only narrowly without the gaps of over 5 eV, but those between two metals on one substrate didn't: they were 0.44 eV off against 0.38, though 70% of those measured at 0.2 eV or more had the right sign. The works were compared with those of 62 pairs, mostly from liquid drops on ceramics or glass and then raised by 28% (the median by which the solid metals' calculated surface energies exceed their liquids' measured surface tensions), and were 0.76 J/m² too high on average, most of all on nitrides, SiC and diamond, and their differences were worse than predicting none (1.04 against 0.54 J/m²). The dipole is unchecked. Where two metals' barriers were calculated to differ by 0.65 eV or more, the measured difference was typically a third of that, so a ranking of metals is the calculation's, and may not hold in real contacts. The 25 electron barriers that were calculated at 0.6 eV or less, with 1.5 eV or more for holes, were 0.5 eV too low on average. About a fifth of the library was added after this comparison: most of its magnets, ordered alloys and semimetals, every crystal of over 24 atoms, and those with Pr, Nd or a noble gas. Eleven electron barriers with those metals, seven of them Cr's, were then 0.77 eV off, or 0.43 without Cr on BN, which was 2.2 eV too low. Three more were stopped unfinished.", "properties": {"electron barrier": {"bar": "missed, with an error in a change of substrate of 0.63 eV, against a bar of 0.40 and 1.31 for predicting no change", "least_change_taken_as_resolved": "0.65 eV"}, "hole barrier": {"bar": "missed, with an error in a change of substrate of 0.80 eV, against a bar of 0.40 and 1.71 for predicting no change", "least_change_taken_as_resolved": "0.8 eV"}}, "failed": {"a barrier's change between two metals on one substrate": "an error of 0.44 eV, against a bar of 0.40 and 0.38 for predicting no change", "work of separation": "an error in a change of 1.04 J/m², against a bar of 0.45 and 0.54 for predicting no change"}}, "known_limit": "Against measurements of liquid metals on crystals with a gap, this method's works of separation did worse than predicting no change. They are those of ideal, clean faces, and can be many times the measured ones, above all on diamond, SiC and nitrides.", "warnings": ["Nothing tests how far the two crystals would react in time, or whether this interface could be grown. Other faces, endings or oxygen contents can give very different values."], "caution": "Some of these results are doubtful; see the notes after them.", "substrate": {"formula": "CdP2", "space_group": "Pna2_1", "lattice_lengths_A": [9.919, 5.402, 5.17], "face": "(100)", "cells_in_the_ending": 1, "outer_planes_before_relaxing": "Cd, P at 0.3 Å, P₂ at 1.5 Å, P at 2.7 Å", "on_the_relaxed_bare_face": "each element's outermost atom lies at a depth of 0.0 Å for P and 0.3 Å for Cd", "hse06_gap_eV": 2.12, "r2scan_rvv10_gap_without_spin_orbit_coupling_eV": 1.6, "spin_orbit_coupling_included": true, "bare_ionisation_energy_eV": 5.06, "bare_electron_affinity_eV": 2.95}, "film": {"formula": "Sb", "space_group": "R-3m", "lattice_lengths_A": [4.33, 4.33, 11.337], "face": "(0001)", "cells_in_the_ending": 1, "outer_planes_before_relaxing": "Sb, Sb at 1.5 Å", "note": "The lattice lengths are the unstrained crystal's, and the bare levels the strained film's.", "bare_work_function_eV": 4.48}, "fit": "5 cells of Sb(0001) on 3 of CdP₂(100), with [10-10] along [01-1], in 83.8 Å² and 112 atoms; the film is strained by +4.6% and −1.3% in the plane and −2.2% along its normal", "values": {"electron_barrier_eV": 1.41, "hole_barrier_eV": 0.7, "work_of_separation_J_per_m2": 0.48, "shortest_distance_across_A": 2.86, "interface_dipole_eV": 0.12}, "standard_errors": {}, "definitions": {"electron_barrier_eV": "The substrate's conduction edge less the Fermi level.", "hole_barrier_eV": "The Fermi level less the substrate's valence edge.", "work_of_separation_J_per_m2": "The energy to part the interface into two relaxed slabs, with the film still strained.", "shortest_distance_across_A": "The shortest distance between an atom of the substrate and one of the film.", "interface_dipole_eV": "How far joining raises the film's levels against the substrate's, from where a common vacuum level puts them."}, "search": ["the learned potential PET-MAD, with D3's dispersion, relaxed 32 placings, and has a work of separation of 0.59 J/m² for this one", "CdP₂ ends, before relaxing and in one cell of its face, in Cd, P at 0.3 Å, P₂ at 1.5 Å, P at 2.7 Å", "Sb ends, before relaxing and in one cell of its face, in Sb, Sb at 1.5 Å"], "other_endings": [], "bonding": "shortest distance across 2.86 Å (Sb–Cd, the film's atom first); contacts within 1.17 times their covalent radii and 0.7 Å of both atoms' shortest: Sb–Cd 3.6 per nm² at 2.86–3.24 Å", "structure": {"cell_A": [[5.17, 5.402, 0.0], [-10.34, 5.402, 0.0], [0.0, 0.0, 46.08]], "symbols": "Cd P P P P Cd Cd P P P P Cd Cd P P P P Cd Cd P P P P Cd Cd P P P P Cd Cd P P P P Cd Cd P P P P Cd Cd P P P P Cd Cd P P P P Cd Cd P P P P Cd Cd P P P P Cd Cd P P P P Cd Sb Sb Sb Sb Sb Sb Sb Sb Sb Sb Sb Sb Sb Sb Sb Sb Sb Sb Sb Sb Sb Sb Sb Sb Sb Sb Sb Sb Sb Sb Sb Sb Sb Sb Sb Sb Sb Sb Sb Sb", "substrate_atoms": 72, "positions_from_the_learned_potential_A": [[-2.38, 6.05, 6.93], [-0.65, 7.9, 6.65], [-6.93, 3.84, 7.94], [-4.46, 6.9, 8.09], [-3.38, 8.42, 9.2], [-5.16, 10.25, 9.54], [-2.58, 7.56, 11.43], [-0.79, 5.72, 11.77], [-6.98, 4.18, 12.89], [-4.4, 6.63, 13.01], [-8.55, 5.08, 14.14], [-5.17, 8.64, 14.47], [-2.58, 5.94, 16.39], [-0.79, 7.79, 16.73], [-6.98, 3.93, 17.85], [-4.4, 6.88, 17.97], [-3.38, 8.42, 19.1], [-5.17, 10.26, 19.43], [-2.58, 7.56, 21.36], [-0.8, 5.72, 21.67], [-7.0, 4.18, 22.79], [-4.36, 6.58, 22.97], [-8.47, 5.18, 24.09], [-5.11, 8.71, 24.2], [-7.55, 6.05, 6.93], [-5.82, 7.9, 6.65], [3.41, 3.84, 7.94], [0.71, 1.5, 8.09], [1.79, 3.02, 9.2], [0.01, 4.85, 9.54], [-7.75, 7.56, 11.43], [-5.96, 5.72, 11.77], [3.36, 4.18, 12.89], [0.77, 1.23, 13.01], [1.79, 5.08, 14.14], [0.0, 3.24, 14.47], [-7.75, 5.94, 16.39], [-5.96, 7.79, 16.73], [3.36, 3.93, 17.85], [0.77, 1.48, 17.97], [1.79, 3.02, 19.1], [0.0, 4.86, 19.43], [-7.71, 7.55, 21.32], [-5.94, 5.71, 21.68], [3.33, 4.2, 22.73], [0.81, 1.19, 22.86], [1.91, 5.16, 24.11], [0.15, 3.25, 24.2], [2.79, 6.05, 6.93], [-0.65, 2.5, 6.65], [-1.76, 3.84, 7.94], [0.71, 6.9, 8.09], [-3.38, 3.02, 9.2], [-5.16, 4.85, 9.54], [-2.58, 2.16, 11.43], [4.38, 5.72, 11.77], [-1.81, 4.18, 12.89], [0.77, 6.63, 13.01], [-3.38, 5.08, 14.14], [-5.17, 3.24, 14.47], [2.59, 5.94, 16.39], [-0.79, 2.38, 16.73], [-1.81, 3.93, 17.85], [0.77, 6.88, 17.97], [-3.38, 3.02, 19.1], [-5.17, 4.86, 19.43], [-2.6, 2.18, 21.35], [4.35, 5.75, 21.62], [-1.8, 4.17, 22.81], [0.79, 6.59, 22.93], [-3.32, 5.06, 24.12], [-5.16, 3.2, 24.36], [-7.26, 7.34, 39.43], [-6.57, 4.85, 37.96], [-8.99, 5.66, 35.67], [-3.13, 8.58, 34.21], [-6.58, 4.96, 32.0], [-9.01, 5.68, 30.51], [-7.26, 7.5, 28.28], [-6.49, 5.0, 26.75], [-4.16, 4.1, 39.43], [1.7, 7.01, 37.96], [-0.72, 7.82, 35.67], [-0.03, 5.33, 34.21], [1.69, 7.12, 32.0], [-0.71, 7.88, 30.55], [-4.11, 4.42, 28.32], [-3.56, 1.98, 26.77], [-3.12, 8.42, 39.43], [-2.43, 5.93, 37.96], [-4.85, 6.74, 35.67], [-4.16, 4.25, 34.21], [-2.44, 6.04, 32.0], [-4.86, 6.79, 30.54], [-3.09, 8.73, 28.32], [-2.44, 6.24, 26.74], [-1.05, 0.86, 39.43], [-5.54, 9.17, 37.96], [2.39, 4.58, 35.67], [-7.26, 7.49, 34.21], [-5.54, 9.28, 32.0], [2.36, 4.61, 30.52], [-1.14, 1.12, 28.3], [-5.56, 9.36, 26.94], [-0.02, 5.18, 39.43], [0.67, 2.69, 37.96], [-1.75, 3.5, 35.67], [-1.06, 1.01, 34.21], [0.66, 2.8, 32.0], [-1.75, 3.53, 30.53], [-0.03, 5.51, 28.28], [0.6, 2.94, 26.98]], "relaxed_positions_A": [[-2.38, 6.05, 6.93], [-0.65, 7.9, 6.65], [-6.93, 3.84, 7.94], [-4.46, 6.9, 8.09], [-3.38, 8.42, 9.2], [-5.16, 10.25, 9.54], [-2.58, 7.56, 11.43], [-0.79, 5.72, 11.77], [-6.98, 4.18, 12.89], [-4.4, 6.63, 13.01], [-8.55, 5.08, 14.14], [-5.17, 8.64, 14.47], [-2.58, 5.94, 16.39], [-0.79, 7.79, 16.73], [-6.98, 3.93, 17.85], [-4.4, 6.88, 17.97], [-3.38, 8.42, 19.1], [-5.17, 10.26, 19.43], [-2.59, 7.55, 21.36], [-0.81, 5.7, 21.7], [-7.05, 4.2, 22.81], [-4.37, 6.6, 23.0], [-8.47, 5.22, 24.14], [-5.1, 8.75, 24.2], [-7.55, 6.05, 6.93], [-5.82, 7.9, 6.65], [3.41, 3.84, 7.94], [0.71, 1.5, 8.09], [1.79, 3.02, 9.2], [0.01, 4.85, 9.54], [-7.75, 7.56, 11.43], [-5.96, 5.72, 11.77], [3.36, 4.18, 12.89], [0.77, 1.23, 13.01], [1.79, 5.08, 14.14], [0.0, 3.24, 14.47], [-7.75, 5.94, 16.39], [-5.96, 7.79, 16.73], [3.36, 3.93, 17.85], [0.77, 1.48, 17.97], [1.79, 3.02, 19.1], [0.0, 4.86, 19.43], [-7.7, 7.55, 21.32], [-5.92, 5.7, 21.71], [3.31, 4.22, 22.75], [0.81, 1.21, 22.87], [1.92, 5.2, 24.15], [0.17, 3.28, 24.19], [2.79, 6.05, 6.93], [-0.65, 2.5, 6.65], [-1.76, 3.84, 7.94], [0.71, 6.9, 8.09], [-3.38, 3.02, 9.2], [-5.16, 4.85, 9.54], [-2.58, 2.16, 11.43], [4.38, 5.72, 11.77], [-1.81, 4.18, 12.89], [0.77, 6.63, 13.01], [-3.38, 5.08, 14.14], [-5.17, 3.24, 14.47], [2.59, 5.94, 16.39], [-0.79, 2.38, 16.73], [-1.81, 3.93, 17.85], [0.77, 6.88, 17.97], [-3.38, 3.02, 19.1], [-5.17, 4.86, 19.43], [-2.6, 2.17, 21.35], [4.37, 5.75, 21.64], [-1.83, 4.16, 22.85], [0.78, 6.6, 22.93], [-3.35, 5.07, 24.15], [-5.18, 3.22, 24.3], [-7.29, 7.32, 39.46], [-6.6, 4.83, 37.99], [-9.02, 5.64, 35.69], [-3.16, 8.56, 34.24], [-6.61, 4.94, 32.03], [-9.01, 5.64, 30.52], [-7.26, 7.52, 28.33], [-6.55, 5.06, 26.74], [-4.19, 4.08, 39.46], [1.67, 6.99, 37.99], [-0.75, 7.8, 35.69], [-0.06, 5.31, 34.24], [1.66, 7.1, 32.03], [-0.72, 7.86, 30.56], [-4.15, 4.42, 28.29], [-3.54, 1.92, 26.78], [-3.15, 8.4, 39.46], [-2.46, 5.91, 37.99], [-4.88, 6.72, 35.69], [-4.19, 4.23, 34.24], [-2.47, 6.02, 32.03], [-4.87, 6.76, 30.56], [-3.14, 8.76, 28.32], [-2.45, 6.24, 26.68], [-1.08, 0.84, 39.46], [-5.57, 9.15, 37.99], [2.36, 4.56, 35.69], [-7.29, 7.47, 34.24], [-5.57, 9.26, 32.03], [2.33, 4.6, 30.55], [-1.19, 1.16, 28.37], [-5.6, 9.43, 26.96], [-0.05, 5.16, 39.46], [0.64, 2.67, 37.99], [-1.78, 3.48, 35.69], [-1.09, 0.99, 34.24], [0.63, 2.78, 32.03], [-1.77, 3.53, 30.55], [-0.06, 5.49, 28.3], [0.61, 2.93, 26.99]], "largest_force_eV_per_A": 0.023}, "notes_on_the_results": {"warnings": ["Sb has few states at its Fermi level, which its faces, strain or doping can therefore move, and it's calculated without spin–orbit coupling."]}, "run_times": ["structure search with the learned potential PET-MAD and D3 (112 atoms): 167 s on 16 vCPUs (AMD EPYC).", "r²SCAN+rVV10 potentials and edges of a bulk crystal in our DFT code (12 atoms): 7 s on 16 vCPUs (AMD EPYC).", "HSE06 band edges of a bulk crystal in our DFT code (12 atoms): 13 s on 16 vCPUs (AMD EPYC).", "r²SCAN+rVV10 relaxation of a slab in our DFT code, 3 runs (40 to 112 atoms): 31 to 227 s each on 16 vCPUs (AMD EPYC).", "r²SCAN+rVV10 single point of a slab in our DFT code (112 atoms): 325 s on 60 vCPUs (Intel Xeon).", "r²SCAN+rVV10 single point of a slab in our DFT code, 2 runs (40 to 72 atoms): 55 to 301 s each on 16 vCPUs (AMD EPYC, Intel Xeon)."]}